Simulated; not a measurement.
{"property": "migration barrier, by several methods", "host": "AlAs", "host_structure": "zinc-blende", "defect": "interstitial Be", "charge": 2, "unpaired_electrons": 0, "definition": "The highest point of the lowest path that was found on which the guest can travel without end in at least one direction, counted from the defect's lowest form (a form is a relaxed local minimum), at a fixed charge and spin. As for diffusion in equilibrium, the path needn't pass through that form, though a guest that starts there has to get out of it first. The guest may take a host atom's site while that atom stays beside it (within 3.3 Å for the lowest form, unless the path has a lower one, and about 4.7 Å on the way, or 0.3 Å more in the larger cell). It leaves out the energy to form the defect, and any trapping at others. That path is r²SCAN's, for travel in all three dimensions. Only this charge was tried. It needn't be the stable one at a given Fermi level.", "in_every_method": "The structures are r²SCAN's, in fixed supercells on the host's r²SCAN lattice, and the other methods' values are at those. A method shares the doubts of those that it builds on. There is no zero-point, thermal or spin–orbit term, and the two functionals have no added dispersion term. The values are for supercells with no spin polarisation, and a state with opposite moments on two parts of the defect can be lower. A charged cell has a uniform background, and no correction, which would nearly cancel in a barrier.", "check_against_measurements": "The measured barriers were of guests and vacancies, mostly in silicon, all under 2.1 eV, and none of a halogen. RPA+ and CCSD(T) came no nearer than r²SCAN. The search can miss a lower form or path, which no later method would mend, and a measured barrier can include trapping or be along a harder direction.", "methods": [{"method": "r²SCAN", "program": "dft", "how": "Plane-wave PAW DFT, on the host's r²SCAN lattice, with the supercell fixed and all atoms free. Forms were relaxed from many starts and joined by climbing-image elastic bands, in r²SCAN at 420 eV, in 64 sites with 2×2×2 k-points. The search then went on from its low forms and hops in 216 sites with one mean-value k-point. In all it took 62 relaxations and 28 bands in r²SCAN. r²SCAN's barrier is from single points on the deciding structures, at 520 eV with 2×2×2 k-points. Those runs were made earlier, and aren't among the times below.", "known_error": "It missed 20 measured barriers in covalent semiconductors by 0.11 eV on average (at worst 0.75 too low).", "barrier_eV": 0.98}, {"method": "HSE06", "program": "dft", "how": "r²SCAN's value, plus the change from r²SCAN to HSE06 in self-consistent single points, in 64 sites at 520 eV with 2×2×2 k-points.", "known_error": "It missed 20 measured barriers in covalent semiconductors by 0.14 eV on average (at worst 0.76 too low).", "barrier_eV": 0.96}, {"method": "RPA+ on r²SCAN's orbitals", "program": "dft", "how": "r²SCAN's value, plus the change from r²SCAN to exact exchange with random-phase correlation and a local short-range correction, evaluated once on r²SCAN's orbitals. That is for the whole cell of 64 sites at 500 eV, without the cores' correlation, at the one k-point (½, ½, 0).", "known_error": "It missed 19 measured barriers in covalent semiconductors by 0.11 eV on average (at worst 0.78 too low). Another k-point moved its change by up to 0.24 eV in a test with a small gap, and by 0.03 or less in four others.", "barrier_eV": 1.01, "each_run_with_its_scf": ["16.7 minutes on 32 vCPUs, with 19 GiB", "13.8 minutes on 32 vCPUs, with 19 GiB"]}, {"method": "RPA+ on HSE06's orbitals", "program": "dft", "how": "HSE06's value, plus the change from HSE06 to exact exchange with random-phase correlation and a local short-range correction, evaluated once on HSE06's orbitals. That is for the whole cell of 64 sites at 500 eV, without the cores' correlation, at the one k-point (½, ½, 0).", "known_error": "It missed 20 measured barriers in covalent semiconductors by 0.11 eV on average (at worst 0.77 too low). Other k-points moved its change by up to 0.05 eV in five hops in Si and Ge.", "barrier_eV": 1.01, "each_run_with_its_scf": ["20.2 minutes on 32 vCPUs, with 25 GiB", "20.3 minutes on 32 vCPUs, with 25 GiB"]}, {"method": "CCSD(T) embedded in RPA+", "program": "dft", "how": "The value in RPA+ on HSE06's orbitals, plus the change when coupled cluster with singles, doubles and perturbative triples replaces it for 90 electrons on and around 1 Be, 1 Al and 5 As, in the same cell and at the same k-point. It keeps about 8 to 11 virtual natural orbitals for each occupied one, with an MP2 correction for more. The rest of the crystal stays in RPA+.", "known_error": "It missed 20 measured barriers in covalent semiconductors by 0.11 eV on average (at worst 0.73 too low). A larger region or more virtual orbitals moved it by up to 0.03 eV in five simple closed-shell hops.", "barrier_eV": 1.04, "each_run_with_its_scf_and_rpa": ["125.8 minutes on 60 vCPUs, with 64 GiB", "112.0 minutes on 60 vCPUs, with 64 GiB"]}], "warnings_in_those_runs": {"correlation_precision": "With these settings, the correlated method runs partly below double precision."}, "structures": {"about": "r²SCAN's places in the smaller cell, in Å, of the atoms near the change, at the minimum and then at the saddle, where like atoms are paired by nearness. The saddle needn't lie beside the minimum, so the arrows needn't show a single hop, and an atom's periodic image may be nearer to the guest than the place that is shown. A star marks CCSD(T)'s region.", "unit_cell_ang": [[5.678, 0.0, 0.0], [0.0, 5.678, 0.0], [0.0, 0.0, 5.678]], "supercell_ang": [[0.0, -11.356, 0.0], [-11.356, 0.0, 0.0], [0.0, 0.0, -11.356]], "atoms": ["Be* 0.00 0.00 0.00 → -1.11 1.11 1.65", "Al* 0.00 0.00 2.93 → 0.21 -0.22 3.05", "As* -1.38 1.38 -1.39 → -1.42 1.42 -1.41", "As* -1.38 -1.38 1.38 → -1.38 -1.33 1.45", "As* 1.38 1.38 1.38 → 1.33 1.38 1.45", "As* 1.38 -1.39 -1.39 → 1.42 -1.42 -1.46", "As* -1.43 1.43 4.26 → -1.38 1.38 4.15", "Al -2.93 0.00 0.00 → -2.91 0.00 -0.07", "Al 0.00 2.93 0.00 → 0.00 2.91 -0.07", "Al -2.85 2.85 2.84 → -2.90 2.89 2.82", "Al 2.93 0.00 0.00 → 2.81 -0.03 -0.03", "Al 0.00 -2.93 0.00 → 0.03 -2.82 -0.03", "Al 0.00 0.00 -2.93 → 0.01 -0.01 -2.86", "As -4.27 1.43 1.43 → -4.26 1.42 1.41", "As -1.43 4.27 1.43 → -1.42 4.26 1.41"]}, "run_times": ["r²SCAN single point, in the DFT code, 2 runs (65 atoms): 25 s each on 16 vCPUs (AMD EPYC).", "HSE06 single point, in the DFT code, 2 runs (65 atoms): 108 to 118 s each on 16 vCPUs (AMD EPYC).", "RPA+ single point on r²SCAN's orbitals, in the DFT code, 2 runs (65 atoms): 831 to 1,002 s each on 32 vCPUs (AMD EPYC).", "RPA+ single point on HSE06's orbitals, in the DFT code, 2 runs (65 atoms): 1,217 to 1,221 s each on 32 vCPUs (AMD EPYC).", "CCSD(T) within RPA+ single point on HSE06's orbitals, in the DFT code, 2 runs (65 atoms): 6,719 to 7,551 s each on 60 vCPUs (Intel Xeon)."]}